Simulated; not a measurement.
{"material": "C2/m BaBiO₃(20-1) on P-3m1 PtS₂(0001)", "family": "junctions of semiconductors and insulators", "design": {"substrate": "PtS2", "film": "BaBiO3", "fit": 1}, "method": "One abrupt interface between two stoichiometric slabs in vacuum, at 0 K, with the film strained to the substrate. Indices are on the axes of each space group's standard setting. Each crystal was relaxed beforehand in r²SCAN+rVV10 in VASP. The learned potential PET-MAD ranked its faces and endings, and with D3 chose the arrangement, and but for magnetic metals and some other magnets set the film's thinning and inner displacements and each slab's far face, which DFT holds as they are. r²SCAN+rVV10 in our DFT code (PAW, 480 eV, dipole correction) relaxed up to 6 Å on each side of the interface, and the same atoms of each slab alone, for up to three pairs of endings. The values are those of the pair with the highest work of separation less the cost of its two cuts, which is the potential's less what the bare slabs gain in DFT. Band edges are those of the unstrained bulk crystals in HSE06, plus any spin–orbit shift from r²SCAN in VASP, lined up by the atoms' potentials in each slab's middle, and followed to the interface along any field there.", "check_against_measurements": {"summary": "The valence offsets were compared with published measurements on 103 pairs, whatever face was measured, and the conduction offsets on 40, many of them derived from measured gaps. They were 0.91 and 0.93 eV off (root mean square). Half of the valence offsets were within 0.38 eV, but 19 missed by over 1 eV, and the worst by 3.9 eV. Sorted afterwards, those with a face that is said to be made neutral by a partly filled plane, or with a warning of a field, did no better than predicting no change, and those with a gap of over 6 eV were about 1.2 eV off. The work and the dipole are unchecked. About a fifth of the library was added after this comparison: most of its magnets, ordered alloys and semimetals, every crystal of over 24 atoms, and those with Pr, Nd or a noble gas.", "properties": {"valence offset": {"bar": "missed, with a mean error in a change of 0.92 eV, against a bar of 0.35 and 1.76 for predicting no change", "least_change_taken_as_resolved": "0.95 eV"}, "conduction offset": {"bar": "missed, with a mean error in a change of 0.70 eV, against a bar of 0.35 and 1.42 for predicting no change", "least_change_taken_as_resolved": "0.95 eV"}}}, "known_limit": "Our DFT code often warns that a k-mesh, which is shifted off Γ, lacks the crystal's symmetry. For 107 bulk crystals with that warning, the HSE06 gaps were within 0.1 eV of VASP's. Its effect on the slabs is untested.", "warnings": ["Spin–orbit coupling may close or invert BaBiO₃'s gap, which these edges don't allow for, so they may be out by a few tenths of an eV.", "Nothing tests how far the two crystals would react in time, or whether this interface could be grown. Other faces, endings or oxygen contents can give very different values."], "caution": "Some of these results are doubtful; see the notes after them.", "substrate": {"formula": "PtS2", "space_group": "P-3m1", "lattice_lengths_A": [3.556, 3.556, 5.094], "face": "(0001)", "cells_in_the_ending": 1, "outer_planes_before_relaxing": "S, Pt at 1.2 Å, S at 2.5 Å", "on_the_relaxed_bare_face": "each element's outermost atom lies at a depth of 0.0 Å for S and 1.2 Å for Pt", "hse06_gap_eV": 1.2, "r2scan_rvv10_gap_without_spin_orbit_coupling_eV": 0.73, "spin_orbit_coupling_included": true, "bare_ionisation_energy_eV": 5.98, "bare_electron_affinity_eV": 4.78}, "film": {"formula": "BaBiO3", "space_group": "C2/m", "lattice_lengths_A": [10.615, 6.133, 6.196], "face": "(20-1)", "cells_in_the_ending": 2, "outer_planes_before_relaxing": "Bi, Ba₂O₄ at 1.1 Å, O₂ at 1.7 Å, Bi₂ at 2.5 Å", "on_the_relaxed_bare_face": "each element's outermost atom lies at a depth of 0.0 Å for Bi, 1.0 Å for O and 1.2 Å for Ba", "note": "The lattice lengths are the unstrained crystal's, and the bare levels the strained film's.", "hse06_gap_eV": 0.59, "r2scan_rvv10_gap_without_spin_orbit_coupling_eV": 0.24, "spin_orbit_coupling_included": true, "bare_ionisation_energy_eV": 3.76, "bare_electron_affinity_eV": 3.17}, "fit": "2 cells of BaBiO₃(20-1) on 6 of PtS₂(0001), with [1-12] along [1-100], in 65.7 Å² and 190 atoms; the film is strained by +0.4% and −0.1% in the plane and +0.0% along its normal", "values": {"valence_offset_eV": 0.61, "conduction_offset_eV": -0.0, "work_of_separation_J_per_m2": 0.35, "shortest_distance_across_A": 3.11, "interface_dipole_eV": -1.61, "alignment": "between types I and II, as the two conduction edges are nearly level"}, "standard_errors": {"valence_offset_eV": 0.2, "conduction_offset_eV": 0.2, "interface_dipole_eV": 0.2}, "definitions": {"valence_offset_eV": "The film's valence edge less the substrate's.", "conduction_offset_eV": "The film's conduction edge less the substrate's.", "work_of_separation_J_per_m2": "The energy to part the interface into two relaxed slabs, with the film still strained.", "shortest_distance_across_A": "The shortest distance between an atom of the substrate and one of the film.", "interface_dipole_eV": "How far joining raises the film's levels against the substrate's, from where a common vacuum level puts them.", "standard_errors": "Rough allowances for tied endings, a field in a slab, charge in r²SCAN's bands or a semimetal's gap on the k-mesh. They aren't statistical, and leave out the method's own error."}, "search": ["the learned potential PET-MAD, with D3's dispersion, relaxed 32 placings of 2 pairs of endings, and has a work of separation of 0.46 J/m² for this one", "PtS₂ ends, before relaxing and in one cell of its face, in S, Pt at 1.2 Å, S at 2.5 Å", "BaBiO₃(20-1) is made neutral by a partly filled outer plane, and ends, before relaxing and in 2 cells of its face, in Bi, Ba₂O₄ at 1.1 Å, O₂ at 1.7 Å, Bi₂ at 2.5 Å"], "other_endings": ["in the same DFT with BaBiO₃ ending in Bi, O₂ at 0.8 Å, Ba₂O₄ at 1.4 Å, Bi₂ at 2.5 Å, which ranks 0.07 J/m² behind: valence offset +0.65 eV, conduction offset +0.04 eV, dipole −1.31 eV and work of separation 0.28 J/m², with a bare ionisation energy of 4.02 eV for BaBiO₃ and Bi–S nearest across (its joined cell's furthest atom, of O, moved 0.93 Å; less sure, for charge in r²SCAN's own bands)"], "bonding": "shortest distance across 3.11 Å (Bi–S, the film's atom first); contacts within 1.17 times their covalent radii and 0.7 Å of both atoms' shortest: Ba–S 4.6 per nm² at 3.61–3.74 Å", "structure": {"cell_A": [[0.0, 6.159, 0.0], [-10.668, 0.0, 0.0], [0.0, 0.0, 64.0]], "symbols": "S Pt S S Pt S S Pt S S Pt S S Pt S S Pt S S Pt S S Pt S S Pt S S Pt S S Pt S S Pt S S Pt S S Pt S S Pt S S Pt S S Pt S S Pt S S Pt S S Pt S S Pt S S Pt S S Pt S S Pt S S Pt S S Pt S S Pt S S Pt S S Pt S S Pt S Bi O O O O Ba Ba O O Bi Bi O O Ba Ba O O O O Bi Bi O O O O Ba Ba O O Bi Bi O O Ba Ba O O O O Bi Bi O O O O Ba Ba O O Bi Bi O O Ba Ba O O O O Bi Bi O O O O Ba Ba O O Bi Bi O O Ba Ba O O O O Bi Bi O O O O Ba Ba O O Bi Bi O O Ba Ba O O O O Bi", "substrate_atoms": 90, "positions_from_the_learned_potential_A": [[-5.34, 1.02, 7.13], [-7.12, 6.15, 8.37], [-7.12, 2.05, 9.58], [-5.33, 1.03, 12.22], [-7.11, -0.0, 13.44], [-7.11, 2.05, 14.67], [-5.33, 1.03, 17.31], [-7.11, -0.0, 18.54], [-7.11, 2.05, 19.76], [-5.33, 1.03, 22.4], [-7.11, -0.0, 23.63], [-7.11, 2.05, 24.85], [-5.32, 1.02, 27.56], [-7.11, 6.14, 28.75], [-7.1, 2.04, 29.96], [-7.12, 4.1, 7.13], [-8.89, 3.07, 8.37], [-8.89, 5.13, 9.58], [-7.11, 4.11, 12.22], [-8.89, 3.08, 13.44], [-8.89, 5.13, 14.67], [-7.11, 4.11, 17.31], [-8.89, 3.08, 18.54], [-8.89, 5.13, 19.76], [-7.11, 4.11, 22.4], [-8.89, 3.08, 23.63], [-8.89, 5.13, 24.85], [-7.11, 4.09, 27.53], [-8.89, 3.05, 28.73], [-8.9, 5.08, 29.95], [-1.78, 1.02, 7.13], [-3.56, 6.15, 8.37], [-3.56, 2.05, 9.58], [-1.78, 1.03, 12.22], [-3.56, -0.0, 13.44], [-3.56, 2.05, 14.67], [-1.78, 1.03, 17.31], [-3.56, -0.0, 18.54], [-3.56, 2.05, 19.76], [-1.78, 1.03, 22.4], [-3.56, -0.0, 23.63], [-3.56, 2.05, 24.85], [-1.79, 1.02, 27.56], [-3.57, 0.0, 28.79], [-3.57, 2.05, 30.03], [-3.56, 4.1, 7.13], [-5.34, 3.07, 8.37], [-5.34, 5.13, 9.58], [-3.56, 4.11, 12.22], [-5.33, 3.08, 13.44], [-5.33, 5.13, 14.67], [-3.56, 4.11, 17.31], [-5.33, 3.08, 18.54], [-5.33, 5.13, 19.76], [-3.56, 4.11, 22.4], [-5.33, 3.08, 23.63], [-5.33, 5.13, 24.85], [-3.55, 4.11, 27.56], [-5.33, 3.07, 28.77], [-5.35, 5.14, 30.01], [-8.89, 1.02, 7.13], [-0.0, 6.15, 8.37], [-0.0, 2.05, 9.58], [-8.89, 1.03, 12.22], [0.0, 0.0, 13.44], [-0.0, 2.05, 14.67], [-8.89, 1.03, 17.31], [0.0, 0.0, 18.54], [-0.0, 2.05, 19.76], [-8.89, 1.03, 22.4], [0.0, 0.0, 23.63], [-0.0, 2.05, 24.85], [-8.89, 0.99, 27.51], [-0.01, 6.13, 28.76], [-0.0, 2.05, 29.98], [-0.0, 4.1, 7.13], [-1.78, 3.07, 8.37], [-1.78, 5.13, 9.58], [-0.0, 4.11, 12.22], [-1.78, 3.08, 13.44], [-1.78, 5.13, 14.67], [-0.0, 4.11, 17.31], [-1.78, 3.08, 18.54], [-1.78, 5.13, 19.76], [-0.0, 4.11, 22.4], [-1.78, 3.08, 23.63], [-1.78, 5.13, 24.85], [-0.02, 4.09, 27.54], [-1.79, 3.08, 28.78], [-1.77, 5.13, 30.02], [-7.16, 3.7, 56.87], [-10.41, 0.69, 55.94], [-7.41, 5.49, 55.82], [-5.24, 3.48, 56.18], [-2.64, 2.01, 55.56], [-4.78, 0.44, 55.8], [-0.33, 3.34, 55.72], [-8.11, 2.5, 55.48], [-2.65, 5.05, 55.56], [-8.9, 0.51, 54.65], [-3.61, 3.53, 54.59], [-9.81, 4.93, 53.81], [-4.78, 2.06, 53.64], [-1.71, 0.42, 53.52], [-7.16, 3.66, 53.26], [-7.43, 0.5, 53.18], [-9.99, 1.8, 53.27], [-2.07, 3.48, 53.12], [-4.67, 4.98, 53.45], [-0.05, 3.6, 52.08], [-5.36, 0.58, 52.07], [-3.37, 0.81, 50.98], [-0.83, 5.48, 50.99], [-8.7, 3.89, 50.98], [-6.16, 2.4, 50.99], [-8.93, 0.53, 50.86], [-3.59, 3.61, 50.86], [-0.84, 2.28, 50.41], [-6.18, 5.36, 50.41], [-1.8, 0.57, 49.57], [-7.13, 3.65, 49.57], [-2.76, 5.03, 48.73], [-8.09, 1.95, 48.73], [-5.34, 0.61, 48.28], [-0.0, 3.69, 48.28], [-0.23, 0.34, 48.16], [-2.77, 1.82, 48.15], [-5.56, 3.42, 48.16], [-8.1, 4.9, 48.15], [-3.56, 3.68, 47.06], [-8.89, 0.6, 47.06], [-6.89, 0.87, 45.95], [-4.35, 5.54, 45.96], [-1.55, 3.95, 45.95], [-9.68, 2.46, 45.96], [-1.78, 0.59, 45.84], [-7.12, 3.67, 45.84], [-4.36, 2.34, 45.39], [-9.7, 5.42, 45.39], [-5.32, 0.63, 44.55], [-10.65, 3.71, 44.55], [-6.28, 5.09, 43.71], [-0.94, 2.01, 43.71], [-8.86, 0.67, 43.26], [-3.53, 3.75, 43.26], [-3.75, 0.4, 43.14], [-6.29, 1.88, 43.13], [-9.09, 3.48, 43.14], [-0.96, 4.96, 43.13], [-7.08, 3.74, 42.04], [-1.75, 0.66, 42.04], [-10.41, 0.93, 40.93], [-7.87, 5.6, 40.94], [-5.08, 4.01, 40.93], [-2.54, 2.52, 40.94], [-5.3, 0.65, 40.81], [-10.64, 3.73, 40.81], [-7.89, 2.39, 40.36], [-2.55, 5.47, 40.36], [-8.84, 0.69, 39.52], [-3.51, 3.77, 39.52], [-9.8, 5.15, 38.68], [-4.47, 2.07, 38.68], [-1.72, 0.73, 38.24], [-7.05, 3.81, 38.24], [-7.27, 0.46, 38.12], [-9.82, 1.94, 38.11], [-1.94, 3.54, 38.12], [-4.48, 5.02, 38.11], [-10.64, 3.81, 36.99], [-5.28, 0.68, 36.97], [-3.32, 0.99, 35.95], [-0.77, 5.67, 36.02], [-8.54, 4.25, 35.91], [-6.37, 2.39, 35.93], [-8.85, 0.79, 35.83], [-3.6, 3.72, 35.59], [-0.65, 2.38, 35.4], [-5.78, 5.33, 35.42], [-1.68, 0.72, 34.56], [-7.08, 3.86, 34.49], [-2.63, 5.28, 33.71], [-8.64, 2.58, 33.6], [-4.87, 0.64, 33.13], [-0.61, 3.77, 33.01], [-10.55, 0.25, 33.36], [-2.57, 2.09, 33.34], [-5.6, 3.27, 33.28], [-7.55, 5.78, 33.41], [-8.83, 0.88, 32.36]], "relaxed_positions_A": [[-5.34, 1.02, 7.13], [-7.12, 6.15, 8.37], [-7.12, 2.05, 9.58], [-5.33, 1.03, 12.22], [-7.11, 0.0, 13.44], [-7.11, 2.05, 14.67], [-5.33, 1.03, 17.31], [-7.11, 0.0, 18.54], [-7.11, 2.05, 19.76], [-5.33, 1.03, 22.4], [-7.11, 0.0, 23.63], [-7.11, 2.05, 24.85], [-5.33, 1.01, 27.52], [-7.11, 6.13, 28.74], [-7.07, 2.04, 29.96], [-7.12, 4.1, 7.13], [-8.89, 3.07, 8.37], [-8.89, 5.13, 9.58], [-7.11, 4.11, 12.22], [-8.89, 3.08, 13.44], [-8.89, 5.13, 14.67], [-7.11, 4.11, 17.31], [-8.89, 3.08, 18.54], [-8.89, 5.13, 19.76], [-7.11, 4.11, 22.4], [-8.89, 3.08, 23.63], [-8.89, 5.13, 24.85], [-7.11, 4.09, 27.51], [-8.89, 3.04, 28.71], [-8.9, 5.05, 29.95], [-1.78, 1.02, 7.13], [-3.56, 6.15, 8.37], [-3.56, 2.05, 9.58], [-1.78, 1.03, 12.22], [-3.56, 0.0, 13.44], [-3.56, 2.05, 14.67], [-1.78, 1.03, 17.31], [-3.56, 0.0, 18.54], [-3.56, 2.05, 19.76], [-1.78, 1.03, 22.4], [-3.56, 0.0, 23.63], [-3.56, 2.05, 24.85], [-1.78, 1.01, 27.52], [-3.56, -0.01, 28.75], [-3.57, 2.05, 29.99], [-3.56, 4.1, 7.13], [-5.34, 3.07, 8.37], [-5.34, 5.13, 9.58], [-3.56, 4.11, 12.22], [-5.33, 3.08, 13.44], [-5.33, 5.13, 14.67], [-3.56, 4.11, 17.31], [-5.33, 3.08, 18.54], [-5.33, 5.13, 19.76], [-3.56, 4.11, 22.4], [-5.33, 3.08, 23.63], [-5.33, 5.13, 24.85], [-3.55, 4.11, 27.51], [-5.32, 3.07, 28.73], [-5.33, 5.12, 29.99], [-8.89, 1.02, 7.13], [-0.0, 6.15, 8.37], [-0.0, 2.05, 9.58], [-8.89, 1.03, 12.22], [0.0, 0.0, 13.44], [0.0, 2.05, 14.67], [-8.89, 1.03, 17.31], [0.0, 0.0, 18.54], [0.0, 2.05, 19.76], [-8.89, 1.03, 22.4], [0.0, 0.0, 23.63], [0.0, 2.05, 24.85], [-8.89, 0.98, 27.5], [-0.0, 6.13, 28.74], [-0.02, 2.05, 29.96], [-0.0, 4.1, 7.13], [-1.78, 3.07, 8.37], [-1.78, 5.13, 9.58], [0.0, 4.11, 12.22], [-1.78, 3.08, 13.44], [-1.78, 5.13, 14.67], [0.0, 4.11, 17.31], [-1.78, 3.08, 18.54], [-1.78, 5.13, 19.76], [0.0, 4.11, 22.4], [-1.78, 3.08, 23.63], [-1.78, 5.13, 24.85], [-0.0, 4.09, 27.51], [-1.79, 3.07, 28.73], [-1.78, 5.11, 29.99], [-7.15, 3.72, 56.87], [-10.4, 0.71, 55.94], [-7.4, 5.51, 55.81], [-5.24, 3.5, 56.17], [-2.64, 2.02, 55.56], [-4.78, 0.46, 55.8], [-0.33, 3.36, 55.72], [-8.11, 2.52, 55.48], [-2.65, 5.07, 55.55], [-8.89, 0.53, 54.64], [-3.61, 3.55, 54.59], [-9.81, 4.95, 53.81], [-4.77, 2.08, 53.64], [-1.7, 0.44, 53.52], [-7.16, 3.68, 53.25], [-7.42, 0.52, 53.18], [-9.99, 1.81, 53.27], [-2.06, 3.5, 53.11], [-4.67, 5.0, 53.45], [-0.04, 3.62, 52.08], [-5.35, 0.6, 52.07], [-3.36, 0.83, 50.97], [-0.82, 5.5, 50.99], [-8.7, 3.91, 50.97], [-6.16, 2.42, 50.99], [-8.92, 0.55, 50.86], [-3.59, 3.63, 50.86], [-0.84, 2.3, 50.41], [-6.17, 5.38, 50.41], [-1.79, 0.59, 49.57], [-7.13, 3.67, 49.57], [-2.75, 5.05, 48.73], [-8.09, 1.97, 48.73], [-5.33, 0.63, 48.28], [-0.0, 3.71, 48.28], [-0.23, 0.36, 48.16], [-2.77, 1.84, 48.15], [-5.56, 3.44, 48.16], [-8.1, 4.92, 48.15], [-3.56, 3.7, 47.06], [-8.89, 0.62, 47.06], [-6.88, 0.89, 45.95], [-4.34, 5.56, 45.96], [-1.55, 3.97, 45.95], [-9.68, 2.48, 45.96], [-1.78, 0.61, 45.84], [-7.11, 3.69, 45.84], [-4.36, 2.35, 45.38], [-9.69, 5.43, 45.38], [-5.32, 0.65, 44.55], [-10.65, 3.73, 44.55], [-6.28, 5.11, 43.71], [-0.94, 2.03, 43.71], [-8.86, 0.69, 43.26], [-3.52, 3.77, 43.26], [-3.75, 0.42, 43.14], [-6.29, 1.9, 43.13], [-9.08, 3.5, 43.14], [-0.95, 4.98, 43.13], [-7.08, 3.76, 42.04], [-1.74, 0.68, 42.04], [-10.41, 0.94, 40.93], [-7.87, 5.62, 40.94], [-5.07, 4.02, 40.93], [-2.53, 2.54, 40.94], [-5.3, 0.67, 40.81], [-10.63, 3.75, 40.81], [-7.88, 2.41, 40.36], [-2.55, 5.49, 40.36], [-8.84, 0.71, 39.52], [-3.5, 3.79, 39.52], [-9.8, 5.17, 38.68], [-4.46, 2.09, 38.68], [-1.71, 0.75, 38.23], [-7.05, 3.83, 38.23], [-7.27, 0.48, 38.11], [-9.81, 1.95, 38.1], [-1.94, 3.56, 38.11], [-4.48, 5.03, 38.1], [-10.63, 3.83, 37.01], [-5.28, 0.7, 37.0], [-3.34, 1.0, 35.93], [-0.8, 5.63, 35.99], [-8.57, 4.22, 35.91], [-6.35, 2.36, 35.89], [-8.85, 0.79, 35.83], [-3.58, 3.75, 35.63], [-0.64, 2.36, 35.45], [-5.8, 5.32, 35.47], [-1.7, 0.74, 34.55], [-7.07, 3.87, 34.48], [-2.64, 5.3, 33.69], [-8.64, 2.58, 33.57], [-4.92, 0.7, 33.28], [-0.57, 3.79, 33.13], [-10.55, 0.28, 33.34], [-2.57, 2.14, 33.36], [-5.59, 3.33, 33.25], [-7.59, 5.81, 33.43], [-8.83, 0.89, 32.34]], "largest_force_eV_per_A": 0.02}, "notes_on_the_results": {"warnings": ["BaBiO₃'s bare levels, and so the dipole, are those of its partly filled plane, and may be far from a real surface's. So may the line-up, where the crystals hardly bond.", "In r²SCAN's narrower gaps the two crystals' bands overlap, so charge that passes between them may make the offsets too small."]}, "run_times": ["structure search with the learned potential PET-MAD and D3 (190 atoms): 488 s on 16 vCPUs (AMD EPYC).", "r²SCAN+rVV10 potentials and edges of a bulk crystal in our DFT code, 2 runs (3 to 10 atoms): 4 to 6 s each on 16 vCPUs (AMD EPYC, Intel Xeon).", "HSE06 band edges of a bulk crystal in our DFT code, 2 runs (3 to 10 atoms): 6 to 16 s each on 16 vCPUs (AMD EPYC, Intel Xeon).", "r²SCAN+rVV10 relaxation of a slab in our DFT code, 5 runs (90 to 190 atoms): 29 to 1,611 s each on 16 vCPUs (AMD EPYC, Intel Xeon).", "r²SCAN+rVV10 single point of a slab in our DFT code, 5 runs (90 to 190 atoms): 23 to 328 s each on 16 vCPUs (AMD EPYC, Intel Xeon)."]}